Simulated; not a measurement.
{"formula": "Ra2CaReO6", "space_group": "Fm-3m", "property": "orbital make-up of the electronic states", "method": {"name": "r²SCAN, with Löwdin's projections of the states", "program": "our DFT code", "known_error": "In our tests on 61 crystals, our DFT code and VASP agreed within 0.05 eV on a centre and 1 point on a share nine times in ten, but another choice of orbitals often changes a share by 10 to 60% of itself, and typically moves a centre by 0.1 eV, or by 0.3 for an early metal's d and 0.7 for a metal's p."}, "notes": ["Our DFT code projects the states on free atoms' orbitals, made orthogonal by Löwdin's method, and our own script averages over energy, so counts and shares are approximate.", "A shell's centre is the mean energy of the middle 80% of its filled states, over all its element's atoms, and its marks are the means around their 10% and 90% points. Its count includes its share of the bonds, so a formally empty shell has one too.", "What a shell has below the lowest energy that is counted, as in the 2s bands of N, O and F, is left out, so its count can be short.", "Energies are from the Fermi level, and states are counted down to −12 eV. A shell may have gaps between its marks, so its centre is a mean and needn't be a level. Weight in a distant band can pull a mark far out, and the centre too.", "Densities of states are of both spins, and are converged to about 5%, except beside narrow peaks and in dips. Those at the Fermi level are averaged over about 0.1 eV, so beside a steep edge they take in its tail.", "The rest of the states lies in shells that aren't named, such as most elements' outer s, or in no orbital, as between the atoms. Most metals' empty p shells aren't projected on, so their neighbours' counts and shares take in part of that weight.", "The empty d shells of Ra and Ca are projected on for the shares, and not for the counts.", "The d shells of Ra and Ca are wide enough to take in part of the neighbours' states, so their weight at the Fermi level can be too high.", "These states are calculated without spin–orbit coupling, which would split Re 5d.", "The remaining notes are on the crystal's structure and ground state.", "Nearly all the compounds of Ra from which the hull is built are copies of like elements' compounds, so a missing competing phase is likelier than usual.", "Without a U, r²SCAN can turn an insulating oxide or halide with moments into a metal.", "The magnetic orders were compared without spin–orbit coupling, which is strong on Re, and can change which is lowest.", "r²SCAN can give a metal moments that are too large, or that the real one lacks, and can choose the wrong order."], "caution": "The crystal's structure or ground state is in some doubt; see the notes after the results.", "structure": {"cell": {"a": 8.472}, "sites": [["Ra", "8c", 0.25, 0.25, 0.25], ["Ca", "4a", 0, 0, 0], ["Re", "4b", 0.5, 0.5, 0.5], ["O", "24e", 0.2728, 0, 0]], "relaxed_in": "r²SCAN", "starting_structure": "a guess, made by putting other elements into another crystal's structure, with its cell estimated from like compounds, by learned potentials and a fit to DFT's volumes"}, "values": {"filled_shells": {"Re 5d": {"electrons_per_atom": 4.0, "centre_eV": -6.28, "lower_mark_eV": -7.2, "upper_mark_eV": -1.7}, "O 2p": {"electrons_per_atom": 5.1, "centre_eV": -4.41, "lower_mark_eV": -6.9, "upper_mark_eV": -3.0}}, "states_at_the_fermi_level_per_eV_per_atom": 0.34, "mean_states_per_eV_per_atom_in_ranges_from_the_fermi_level": {"−1.5 to 0 eV": 0.065, "−0.3 to 0 eV": 0.25, "0 to 0.3 eV": 0.51, "0 to 1.5 eV": 0.33}, "shares_at_the_fermi_level_percent": {"Re 5d": 55, "O 2p": 33, "Ra 6d": 5, "Ca 3d": 3, "the rest": 4}, "states_at_the_fermi_level_per_eV_per_atom_of_its_element": {"Ra 6d": 0.079, "Ca 3d": 0.11, "Re 5d": 1.87, "O 2p": 0.19}}, "ground_state": {"method": "r²SCAN", "program": "our DFT code", "energy_above_hull_meV_per_atom": 0, "magnetic_order": "ferromagnetic"}, "notes_on_the_results": {"notes": ["Within 1.5 eV of the Fermi level the density of states, per eV and atom and averaged over about 0.1 eV, is highest (0.60) at +0.20 eV. It stays above half of that from −0.08 to +0.47 eV. Unaveraged, it is under 0.002, as in a gap or a very light band, from about −2.62 to −0.67 eV.", "The remaining notes are on the crystal's structure and ground state.", "The Re ions lie on a symmetry axis and, by a rough count from the net moment, may have their d level partly filled. Uniform strains that split it led to no clearly lower state, but no run started from a Jahn–Teller distortion that alternates from ion to ion. So r²SCAN could have missed a gap that needs such a distortion, or an order of the orbitals or charges."]}, "run_times": {"this_property": ["Our DFT code, r²SCAN single point with density of states, 2 runs (10 atoms, 7×7×7 k-mesh, 14×14×14 k-mesh for the density of states, spin-polarised): 26 to 29 s each on 16 vCPUs (Intel Xeon).", "Of these, the runs added for the analysis of the shells (methods run: r²SCAN) used 6.9 vCPU-minutes.", "Of these, the runs added for the analysis of the Fermi level (methods run: r²SCAN) used 7.7 vCPU-minutes.", "A calculation may also rest on runs that weren't added for it."]}}